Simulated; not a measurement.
{"material": "I4₁md NbAs(103) on Fm-3m CaF₂(111)", "family": "metals on semiconductors and insulators", "design": {"substrate": "CaF2", "film": "NbAs", "fit": 1}, "method": "One abrupt interface between two stoichiometric slabs in vacuum, at 0 K, with the film strained to the substrate. Indices are on the axes of each space group's standard setting. Each crystal was relaxed beforehand in r²SCAN+rVV10 in VASP. The learned potential PET-MAD ranked its faces and endings, and with D3 chose the arrangement, and but for magnetic metals and some other magnets set the film's thinning and inner displacements and each slab's far face, which DFT holds as they are. r²SCAN+rVV10 in our DFT code (PAW, 480 eV, dipole correction) relaxed up to 6 Å on each side of the interface, and the same atoms of each slab alone, for up to three pairs of endings. The values are those of the pair with the highest work of separation less the cost of its two cuts, which is the potential's less what the bare slabs gain in DFT. Band edges are those of the unstrained bulk crystals in HSE06, plus any spin–orbit shift from r²SCAN in VASP, lined up by the atoms' potentials in each slab's middle, and followed to the interface along any field there.", "check_against_measurements": {"summary": "The barriers were compared with published measurements on 249 pairs, whatever face was measured and with a pair's two barriers related by its measured gap, and were 0.45 eV off for electrons and 0.53 for holes (root mean square), with the largest misses on wide gaps. Their differences between two substrates under one metal beat predicting none, though for electrons only narrowly without the gaps of over 5 eV, but those between two metals on one substrate didn't: they were 0.44 eV off against 0.38, though 70% of those measured at 0.2 eV or more had the right sign. The works were compared with those of 62 pairs, mostly from liquid drops on ceramics or glass and then raised by 28% (the median by which the solid metals' calculated surface energies exceed their liquids' measured surface tensions), and were 0.76 J/m² too high on average, most of all on nitrides, SiC and diamond, and their differences were worse than predicting none (1.04 against 0.54 J/m²). The dipole is unchecked. Where two metals' barriers were calculated to differ by 0.65 eV or more, the measured difference was typically a third of that, so a ranking of metals is the calculation's, and may not hold in real contacts. The 25 electron barriers that were calculated at 0.6 eV or less, with 1.5 eV or more for holes, were 0.5 eV too low on average. About a fifth of the library was added after this comparison: most of its magnets, ordered alloys and semimetals, every crystal of over 24 atoms, and those with Pr, Nd or a noble gas. Eleven electron barriers with those metals, seven of them Cr's, were then 0.77 eV off, or 0.43 without Cr on BN, which was 2.2 eV too low. Three more were stopped unfinished.", "properties": {"electron barrier": {"bar": "missed, with an error in a change of substrate of 0.63 eV, against a bar of 0.40 and 1.31 for predicting no change", "least_change_taken_as_resolved": "0.65 eV"}, "hole barrier": {"bar": "missed, with an error in a change of substrate of 0.80 eV, against a bar of 0.40 and 1.71 for predicting no change", "least_change_taken_as_resolved": "0.8 eV"}}, "failed": {"a barrier's change between two metals on one substrate": "an error of 0.44 eV, against a bar of 0.40 and 0.38 for predicting no change", "work of separation": "an error in a change of 1.04 J/m², against a bar of 0.45 and 0.54 for predicting no change"}}, "known_limit": "Against measurements of liquid metals on crystals with a gap, this method's works of separation did worse than predicting no change. They are those of ideal, clean faces, and can be many times the measured ones, above all on diamond, SiC and nitrides. Our DFT code often warns that a k-mesh, which is shifted off Γ, lacks the crystal's symmetry. For 107 bulk crystals with that warning, the HSE06 gaps were within 0.1 eV of VASP's. Its effect on the slabs is untested.", "warnings": ["Nothing tests how far the two crystals would react in time, or whether this interface could be grown. Other faces, endings or oxygen contents can give very different values."], "caution": "Some of these results are doubtful; see the notes after them.", "substrate": {"formula": "CaF2", "space_group": "Fm-3m", "lattice_lengths_A": [5.427, 5.427, 5.427], "face": "(111)", "cells_in_the_ending": 1, "outer_planes_before_relaxing": "F, Ca at 0.8 Å, F at 1.6 Å", "on_the_relaxed_bare_face": "each element's outermost atom lies at a depth of 0.0 Å for F and 0.8 Å for Ca", "hse06_gap_eV": 9.49, "r2scan_rvv10_gap_without_spin_orbit_coupling_eV": 7.94, "spin_orbit_coupling_included": false, "bare_ionisation_energy_eV": 9.65, "bare_electron_affinity_eV": 0.16}, "film": {"formula": "NbAs", "space_group": "I4_1md", "lattice_lengths_A": [3.454, 3.454, 11.718], "face": "(103)", "cells_in_the_ending": 1, "outer_planes_before_relaxing": "As, NbAs at 0.7 Å, Nb at 1.3 Å, As at 2.6 Å", "on_the_relaxed_bare_face": "each element's outermost atom lies at a depth of 0.0 Å for As and 0.9 Å for Nb", "note": "The lattice lengths are the unstrained crystal's, and the bare levels the strained film's.", "bare_work_function_eV": 4.89}, "fit": "3 cells of NbAs(103) on 6 of CaF₂(111), with [31-1] along [10-1], in 76.5 Å² and 168 atoms; the film is strained by −1.1% and −4.6% in the plane and +2.2% along its normal", "values": {"electron_barrier_eV": 3.46, "hole_barrier_eV": 6.03, "work_of_separation_J_per_m2": 0.53, "shortest_distance_across_A": 2.1, "interface_dipole_eV": 1.27}, "standard_errors": {}, "definitions": {"electron_barrier_eV": "The substrate's conduction edge less the Fermi level.", "hole_barrier_eV": "The Fermi level less the substrate's valence edge.", "work_of_separation_J_per_m2": "The energy to part the interface into two relaxed slabs, with the film still strained.", "shortest_distance_across_A": "The shortest distance between an atom of the substrate and one of the film.", "interface_dipole_eV": "How far joining raises the film's levels against the substrate's, from where a common vacuum level puts them."}, "search": ["the learned potential PET-MAD, with D3's dispersion, relaxed 32 placings, and has a work of separation of 0.86 J/m² for this one", "CaF₂ ends, before relaxing and in one cell of its face, in F, Ca at 0.8 Å, F at 1.6 Å", "NbAs ends, before relaxing and in one cell of its face, in As, NbAs at 0.7 Å, Nb at 1.3 Å, As at 2.6 Å"], "other_endings": [], "bonding": "shortest distance across 2.10 Å (Nb–F, the film's atom first); contacts within 1.17 times their covalent radii and 0.7 Å of both atoms' shortest: Nb–F 3.9 per nm² at 2.10–2.31 Å, As–Ca 6.5 per nm² at 2.97–3.43 Å", "structure": {"cell_A": [[-7.675, 0.0, 0.0], [1.919, -9.97, 0.0], [0.0, 0.0, 44.8]], "symbols": "F Ca F F Ca F F Ca F F Ca F F Ca F F Ca F F Ca F F Ca F F Ca F F Ca F F Ca F F Ca F F Ca F F Ca F F Ca F F Ca F F Ca F F Ca F F Ca F F Ca F F Ca F F Ca F F Ca F F Ca F F Ca F F Ca F F Ca F F Ca F F Ca F F Ca F F Ca F F Ca F F Ca F F Ca F F Ca F F Ca F Nb Nb As As Nb Nb As As Nb Nb As As Nb Nb As As Nb Nb As As Nb Nb As As Nb Nb As As Nb Nb As As Nb Nb As As Nb Nb As As Nb Nb As As Nb Nb As As Nb Nb As As Nb Nb As As Nb Nb As As", "substrate_atoms": 108, "positions_from_the_learned_potential_A": [[-3.83, -6.64, 6.83], [-1.92, -5.54, 7.64], [-3.83, -4.43, 8.43], [-1.92, -5.54, 9.97], [-3.84, -4.43, 10.76], [-3.84, -6.65, 11.55], [-3.84, -4.43, 13.12], [-3.84, -6.65, 13.9], [-1.92, -5.54, 14.68], [-3.84, -6.65, 16.25], [-1.92, -5.54, 17.03], [-3.84, -4.43, 17.82], [-1.93, -5.57, 19.45], [-3.87, -4.42, 20.15], [-3.99, -6.59, 21.05], [-3.82, -4.26, 22.62], [-3.73, -6.52, 23.31], [-2.15, -5.22, 24.62], [-5.75, -3.32, 6.83], [-3.84, -2.22, 7.64], [-5.75, -1.11, 8.43], [-3.84, -2.22, 9.97], [-5.76, -1.11, 10.76], [-5.76, -3.32, 11.55], [-5.76, -1.11, 13.12], [-5.76, -3.32, 13.9], [-3.84, -2.22, 14.68], [-5.76, -3.32, 16.25], [-3.84, -2.22, 17.03], [-5.76, -1.11, 17.82], [-3.86, -2.21, 19.44], [-5.74, -1.11, 20.18], [-5.84, -3.4, 20.99], [-5.49, -1.34, 22.67], [-5.93, -3.53, 23.24], [-3.06, -1.61, 24.71], [0.0, -6.64, 6.83], [-5.75, -5.54, 7.64], [0.0, -4.43, 8.43], [-5.76, -5.54, 9.97], [-0.0, -4.43, 10.76], [0.0, -6.65, 11.55], [0.0, -4.43, 13.12], [0.0, -6.65, 13.9], [-5.76, -5.54, 14.68], [0.0, -6.65, 16.25], [-5.76, -5.54, 17.03], [0.0, -4.43, 17.82], [-5.77, -5.54, 19.36], [-0.03, -4.48, 20.16], [0.19, -6.69, 21.1], [-0.26, -4.53, 22.6], [-0.18, -6.64, 23.53], [-5.82, -5.81, 23.59], [-1.91, -3.32, 6.83], [0.0, -2.22, 7.64], [-1.91, -1.11, 8.43], [0.0, -2.22, 9.97], [-1.92, -1.11, 10.76], [-1.92, -3.32, 11.55], [-1.92, -1.11, 13.12], [-1.92, -3.32, 13.9], [0.0, -2.22, 14.68], [-1.92, -3.32, 16.25], [0.0, -2.22, 17.03], [-1.92, -1.11, 17.82], [0.01, -2.2, 19.44], [-1.91, -1.11, 20.15], [-1.94, -3.33, 20.95], [-1.94, -1.12, 22.45], [-1.95, -3.2, 23.32], [-0.01, -2.34, 24.06], [-1.91, -9.97, 6.83], [0.0, -8.86, 7.64], [-1.91, -7.75, 8.43], [0.0, -8.86, 9.97], [-1.92, -7.75, 10.76], [-3.84, -0.0, 11.55], [-1.92, -7.75, 13.12], [-3.84, 0.0, 13.9], [0.0, -8.86, 14.68], [-3.84, 0.0, 16.25], [0.0, -8.86, 17.03], [-1.92, -7.75, 17.82], [0.02, -8.86, 19.41], [-1.89, -7.75, 20.13], [-1.92, -9.91, 20.98], [-1.89, -7.47, 22.39], [-1.87, -9.77, 23.25], [0.41, -8.74, 23.55], [-5.75, -9.97, 6.83], [-3.84, -8.86, 7.64], [-5.75, -7.75, 8.43], [-3.84, -8.86, 9.97], [-5.76, -7.75, 10.76], [0.0, -0.0, 11.55], [-5.76, -7.75, 13.12], [0.0, 0.0, 13.9], [-3.84, -8.86, 14.68], [0.0, 0.0, 16.25], [-3.84, -8.86, 17.03], [-5.76, -7.75, 17.82], [-3.82, -8.85, 19.41], [-5.74, -7.76, 20.08], [-5.68, -9.93, 21.06], [-4.05, -8.7, 23.22], [-7.56, -0.24, 23.32], [-1.76, -8.04, 24.83], [-4.24, -7.05, 37.67], [-0.37, -9.72, 37.23], [-5.78, -9.07, 37.97], [-2.41, -8.41, 36.65], [-6.21, -7.48, 35.73], [-3.17, -6.84, 34.72], [-0.0, -9.53, 34.77], [-4.69, -8.89, 34.1], [-0.79, -7.98, 32.84], [-5.36, -7.31, 32.12], [-2.88, -6.7, 32.16], [0.85, -9.37, 31.42], [-2.97, -8.46, 30.21], [0.12, -7.79, 29.46], [-5.07, -7.17, 29.56], [-1.99, -6.51, 28.77], [-5.15, -8.95, 27.64], [-2.05, -8.26, 26.87], [0.44, -7.64, 26.88], [-4.21, -7.0, 26.21], [-4.88, -3.73, 37.67], [-1.01, -6.39, 37.23], [-6.42, -5.75, 37.97], [-3.05, -5.08, 36.65], [-6.85, -4.16, 35.73], [-3.81, -3.52, 34.72], [-0.64, -6.21, 34.77], [-5.33, -5.56, 34.1], [-1.43, -4.66, 32.84], [-6.0, -3.99, 32.12], [-3.52, -3.38, 32.16], [0.21, -6.04, 31.42], [-3.61, -5.13, 30.21], [-0.52, -4.46, 29.45], [-5.71, -3.84, 29.55], [-2.64, -3.2, 28.72], [-5.8, -5.59, 27.65], [-2.66, -4.99, 26.8], [-0.2, -4.29, 26.84], [-4.77, -3.7, 26.08], [-5.52, -0.41, 37.67], [-1.64, -3.07, 37.23], [-7.06, -2.42, 37.97], [-3.69, -1.76, 36.65], [-7.49, -0.83, 35.73], [-4.45, -0.19, 34.72], [-1.28, -2.89, 34.77], [-5.97, -2.24, 34.1], [-2.07, -1.33, 32.84], [-6.64, -0.67, 32.12], [-4.16, -0.06, 32.16], [-0.43, -2.72, 31.42], [-4.24, -1.82, 30.21], [-1.15, -1.15, 29.45], [-6.34, -0.54, 29.55], [-1.35, -9.85, 28.76], [-6.4, -2.28, 27.6], [-3.34, -1.61, 26.8], [-0.85, -1.01, 26.87], [-5.47, -0.32, 26.08]], "relaxed_positions_A": [[-3.83, -6.64, 6.83], [-1.92, -5.54, 7.64], [-3.83, -4.43, 8.43], [-1.92, -5.54, 9.97], [-3.84, -4.43, 10.76], [-3.84, -6.65, 11.55], [-3.84, -4.43, 13.12], [-3.84, -6.65, 13.9], [-1.92, -5.54, 14.68], [-3.84, -6.65, 16.25], [-1.92, -5.54, 17.03], [-3.84, -4.43, 17.82], [-1.95, -5.55, 19.4], [-3.86, -4.42, 20.17], [-3.96, -6.6, 21.0], [-3.8, -4.27, 22.58], [-3.71, -6.53, 23.3], [-2.14, -5.26, 24.56], [-5.75, -3.32, 6.83], [-3.84, -2.22, 7.64], [-5.75, -1.11, 8.43], [-3.84, -2.22, 9.97], [-5.76, -1.11, 10.76], [-5.76, -3.32, 11.55], [-5.76, -1.11, 13.12], [-5.76, -3.32, 13.9], [-3.84, -2.22, 14.68], [-5.76, -3.32, 16.25], [-3.84, -2.22, 17.03], [-5.76, -1.11, 17.82], [-3.86, -2.2, 19.41], [-5.73, -1.1, 20.21], [-5.83, -3.4, 20.96], [-5.47, -1.35, 22.6], [-5.91, -3.55, 23.23], [-3.08, -1.62, 24.66], [0.0, -6.64, 6.83], [-5.75, -5.54, 7.64], [0.0, -4.43, 8.43], [-5.76, -5.54, 9.97], [-0.0, -4.43, 10.76], [0.0, -6.65, 11.55], [0.0, -4.43, 13.12], [0.0, -6.65, 13.9], [-5.76, -5.54, 14.68], [0.0, -6.65, 16.25], [-5.76, -5.54, 17.03], [0.0, -4.43, 17.82], [-5.74, -5.53, 19.33], [-0.03, -4.49, 20.18], [0.14, -6.68, 20.91], [-0.25, -4.56, 22.58], [-0.2, -6.61, 23.7], [-5.82, -5.85, 23.45], [-1.91, -3.32, 6.83], [0.0, -2.22, 7.64], [-1.91, -1.11, 8.43], [0.0, -2.22, 9.97], [-1.92, -1.11, 10.76], [-1.92, -3.32, 11.55], [-1.92, -1.11, 13.12], [-1.92, -3.32, 13.9], [0.0, -2.22, 14.68], [-1.92, -3.32, 16.25], [0.0, -2.22, 17.03], [-1.92, -1.11, 17.82], [0.02, -2.19, 19.4], [-1.9, -1.1, 20.17], [-1.92, -3.33, 20.92], [-1.94, -1.13, 22.44], [-1.94, -3.21, 23.34], [0.03, -2.33, 23.93], [-1.91, -9.97, 6.83], [0.0, -8.86, 7.64], [-1.91, -7.75, 8.43], [0.0, -8.86, 9.97], [-1.92, -7.75, 10.76], [-3.84, -0.0, 11.55], [-1.92, -7.75, 13.12], [-3.84, 0.0, 13.9], [0.0, -8.86, 14.68], [-3.84, 0.0, 16.25], [0.0, -8.86, 17.03], [-1.92, -7.75, 17.82], [0.03, -8.89, 19.37], [-1.88, -7.73, 20.16], [-1.91, -9.89, 20.95], [-1.83, -7.39, 22.38], [-1.85, -9.77, 23.24], [0.41, -8.7, 23.4], [-5.75, -9.97, 6.83], [-3.84, -8.86, 7.64], [-5.75, -7.75, 8.43], [-3.84, -8.86, 9.97], [-5.76, -7.75, 10.76], [0.0, -0.0, 11.55], [-5.76, -7.75, 13.12], [0.0, 0.0, 13.9], [-3.84, -8.86, 14.68], [0.0, 0.0, 16.25], [-3.84, -8.86, 17.03], [-5.76, -7.75, 17.82], [-3.82, -8.85, 19.38], [-5.74, -7.76, 20.11], [-5.69, -9.94, 21.04], [-4.03, -8.7, 23.05], [-7.55, -0.2, 23.36], [-1.8, -8.05, 24.78], [-4.34, -7.09, 37.66], [-0.46, -9.75, 37.22], [-5.88, -9.1, 37.96], [-2.51, -8.44, 36.64], [-6.31, -7.51, 35.72], [-3.27, -6.87, 34.71], [-0.1, -9.57, 34.76], [-4.78, -8.92, 34.09], [-0.89, -8.01, 32.83], [-5.46, -7.35, 32.11], [-2.98, -6.74, 32.15], [0.75, -9.4, 31.41], [-3.05, -8.49, 30.19], [0.05, -7.82, 29.44], [-5.15, -7.19, 29.52], [-2.06, -6.54, 28.78], [-5.16, -8.94, 27.59], [-2.06, -8.28, 26.85], [0.42, -7.63, 26.84], [-4.2, -7.01, 26.19], [-4.98, -3.76, 37.66], [-1.1, -6.43, 37.22], [-6.52, -5.78, 37.96], [-3.14, -5.12, 36.64], [-6.95, -4.19, 35.72], [-3.91, -3.55, 34.71], [-0.74, -6.24, 34.76], [-5.42, -5.6, 34.09], [-1.53, -4.69, 32.83], [-6.1, -4.02, 32.11], [-3.62, -3.41, 32.15], [0.11, -6.08, 31.41], [-3.69, -5.15, 30.19], [-0.59, -4.5, 29.42], [-5.79, -3.86, 29.52], [-2.7, -3.23, 28.73], [-5.82, -5.58, 27.59], [-2.66, -5.01, 26.8], [-0.22, -4.25, 26.79], [-4.74, -3.71, 26.07], [-5.62, -0.44, 37.66], [-1.74, -3.1, 37.22], [-7.16, -2.46, 37.96], [-3.78, -1.79, 36.64], [-7.59, -0.87, 35.72], [-4.55, -0.23, 34.71], [-1.38, -2.92, 34.76], [-6.06, -2.28, 34.09], [-2.16, -1.37, 32.83], [-6.74, -0.7, 32.11], [-4.26, -0.09, 32.15], [-0.53, -2.75, 31.41], [-4.31, -1.84, 30.19], [-1.23, -1.18, 29.43], [-6.42, -0.56, 29.52], [-1.42, -9.88, 28.76], [-6.41, -2.28, 27.55], [-3.32, -1.65, 26.79], [-0.86, -0.99, 26.83], [-5.45, -0.33, 26.06]], "largest_force_eV_per_A": 0.045}, "notes_on_the_results": {"warnings": ["The joined cell has rearranged, moving an atom of F in CaF₂ by 2.3 Å, and another search could end elsewhere."]}, "run_times": ["structure search with the learned potential PET-MAD and D3 (168 atoms): 478 s on 16 vCPUs (AMD EPYC).", "r²SCAN+rVV10 potentials and edges of a bulk crystal in our DFT code (3 atoms): 9 s on 16 vCPUs (Intel Xeon).", "HSE06 band edges of a bulk crystal in our DFT code (3 atoms): 5 s on 16 vCPUs (Intel Xeon).", "r²SCAN+rVV10 relaxation of a slab in our DFT code, 3 runs (60 to 168 atoms): 82 to 514 s each on 16 vCPUs (AMD EPYC).", "r²SCAN+rVV10 single point of a slab in our DFT code, 3 runs (60 to 168 atoms): 67 to 372 s each on 16 vCPUs (AMD EPYC)."]}